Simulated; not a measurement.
{"material": "P-6m2 WN(10-10) on Cmce LaOS(201)", "family": "metals on semiconductors and insulators", "design": {"substrate": "LaOS", "film": "WN", "fit": 1}, "method": "One abrupt interface between two stoichiometric slabs in vacuum, at 0 K, with the film strained to the substrate. Indices are on the axes of each space group's standard setting. Each crystal was relaxed beforehand in r²SCAN+rVV10 in VASP. The learned potential PET-MAD ranked its faces and endings, and with D3 chose the arrangement, and but for magnetic metals and some other magnets set the film's thinning and inner displacements and each slab's far face, which DFT holds as they are. r²SCAN+rVV10 in our DFT code (PAW, 480 eV, dipole correction) relaxed up to 6 Å on each side of the interface, and the same atoms of each slab alone, for up to three pairs of endings. The values are those of the pair with the highest work of separation less the cost of its two cuts, which is the potential's less what the bare slabs gain in DFT. Band edges are those of the unstrained bulk crystals in HSE06, plus any spin–orbit shift from r²SCAN in VASP, lined up by the atoms' potentials in each slab's middle, and followed to the interface along any field there.", "check_against_measurements": {"summary": "The barriers were compared with published measurements on 249 pairs, whatever face was measured and with a pair's two barriers related by its measured gap, and were 0.45 eV off for electrons and 0.53 for holes (root mean square), with the largest misses on wide gaps. Their differences between two substrates under one metal beat predicting none, though for electrons only narrowly without the gaps of over 5 eV, but those between two metals on one substrate didn't: they were 0.44 eV off against 0.38, though 70% of those measured at 0.2 eV or more had the right sign. The works were compared with those of 62 pairs, mostly from liquid drops on ceramics or glass and then raised by 28% (the median by which the solid metals' calculated surface energies exceed their liquids' measured surface tensions), and were 0.76 J/m² too high on average, most of all on nitrides, SiC and diamond, and their differences were worse than predicting none (1.04 against 0.54 J/m²). The dipole is unchecked. Where two metals' barriers were calculated to differ by 0.65 eV or more, the measured difference was typically a third of that, so a ranking of metals is the calculation's, and may not hold in real contacts. The 25 electron barriers that were calculated at 0.6 eV or less, with 1.5 eV or more for holes, were 0.5 eV too low on average. About a fifth of the library was added after this comparison: most of its magnets, ordered alloys and semimetals, every crystal of over 24 atoms, and those with Pr, Nd or a noble gas. Eleven electron barriers with those metals, seven of them Cr's, were then 0.77 eV off, or 0.43 without Cr on BN, which was 2.2 eV too low. Three more were stopped unfinished.", "properties": {"electron barrier": {"bar": "missed, with an error in a change of substrate of 0.63 eV, against a bar of 0.40 and 1.31 for predicting no change", "least_change_taken_as_resolved": "0.65 eV"}, "hole barrier": {"bar": "missed, with an error in a change of substrate of 0.80 eV, against a bar of 0.40 and 1.71 for predicting no change", "least_change_taken_as_resolved": "0.8 eV"}}, "failed": {"a barrier's change between two metals on one substrate": "an error of 0.44 eV, against a bar of 0.40 and 0.38 for predicting no change", "work of separation": "an error in a change of 1.04 J/m², against a bar of 0.45 and 0.54 for predicting no change"}}, "known_limit": "Against measurements of liquid metals on crystals with a gap, this method's works of separation did worse than predicting no change. They are those of ideal, clean faces, and can be many times the measured ones, above all on diamond, SiC and nitrides. Our DFT code often warns that a k-mesh, which is shifted off Γ, lacks the crystal's symmetry. For 107 bulk crystals with that warning, the HSE06 gaps were within 0.1 eV of VASP's. Its effect on the slabs is untested.", "warnings": ["Nothing tests how far the two crystals would react in time, or whether this interface could be grown. Other faces, endings or oxygen contents can give very different values."], "caution": "Some of these results are doubtful; see the notes after them.", "substrate": {"formula": "LaOS", "space_group": "Cmce", "lattice_lengths_A": [13.189, 5.927, 5.923], "face": "(201)", "cells_in_the_ending": 1, "outer_planes_before_relaxing": "O, LaS at 0.4 Å, LaS at 1.8 Å, O₂ at 2.2 Å (the cut goes through a plane of O₂, and leaves it partly filled, with O)", "on_the_relaxed_bare_face": "each element's outermost atom lies at a depth of 0.0 Å for S, 0.1 Å for O and 0.4 Å for La", "hse06_gap_eV": 2.51, "r2scan_rvv10_gap_without_spin_orbit_coupling_eV": 1.82, "spin_orbit_coupling_included": true, "bare_ionisation_energy_eV": 4.65, "bare_electron_affinity_eV": 2.14}, "film": {"formula": "WN", "space_group": "P-6m2", "lattice_lengths_A": [2.845, 2.845, 2.888], "face": "(10-10)", "cells_in_the_ending": 1, "outer_planes_before_relaxing": "N, W at 0.8 Å, N at 2.5 Å", "on_the_relaxed_bare_face": "each element's outermost atom lies at a depth of 0.0 Å for N and 0.7 Å for W", "note": "The lattice lengths are the unstrained crystal's, and the bare levels the strained film's.", "bare_work_function_eV": 5.14}, "fit": "6 cells of WN(10-10) on 1 of LaOS(201), with [0001] along [010], in 52.5 Å² and 114 atoms; the film is strained by +3.9% and +2.6% in the plane and −2.1% along its normal", "values": {"electron_barrier_eV": 1.51, "hole_barrier_eV": 1.01, "work_of_separation_J_per_m2": 1.22, "shortest_distance_across_A": 1.78, "interface_dipole_eV": 1.49}, "standard_errors": {}, "definitions": {"electron_barrier_eV": "The substrate's conduction edge less the Fermi level.", "hole_barrier_eV": "The Fermi level less the substrate's valence edge.", "work_of_separation_J_per_m2": "The energy to part the interface into two relaxed slabs, with the film still strained.", "shortest_distance_across_A": "The shortest distance between an atom of the substrate and one of the film.", "interface_dipole_eV": "How far joining raises the film's levels against the substrate's, from where a common vacuum level puts them."}, "search": ["the learned potential PET-MAD, with D3's dispersion, relaxed 32 placings, and has a work of separation of 0.96 J/m² for this one", "LaOS ends, before relaxing and in one cell of its face, in O, LaS at 0.4 Å, LaS at 1.8 Å, O₂ at 2.2 Å (the cut goes through a plane of O₂, and leaves it partly filled, with O)", "WN ends, before relaxing and in one cell of its face, in N, W at 0.8 Å, N at 2.5 Å"], "other_endings": [], "bonding": "shortest distance across 1.78 Å (W–O, the film's atom first); contacts within 1.17 times their covalent radii and 0.7 Å of both atoms' shortest: W–O 1.9 per nm² at 1.78 Å, W–S 1.9 per nm² at 2.16 Å, N–La 3.8 per nm² at 2.63–2.79 Å", "structure": {"cell_A": [[5.927, 0.0, 0.0], [-2.964, 8.864, 0.0], [0.0, 0.0, 44.8]], "symbols": "O La S S La O O La S S La O O La S S La O O La S S La O O La S S La O O La S S La O O La S S La O O La S S La O O La S S La O W N W N W N W N W N W N W N W N W N W N W N W N W N W N W N W N W N W N W N W N W N W N W N W N W N W N W N W N W N W N", "substrate_atoms": 54, "positions_from_the_learned_potential_A": [[1.78, 4.88, 6.63], [0.29, 3.35, 7.03], [4.67, 0.84, 6.53], [0.14, 0.54, 8.06], [2.88, 5.38, 8.41], [1.63, 3.46, 8.91], [4.57, 3.62, 8.65], [3.19, 1.59, 9.08], [0.79, 7.49, 9.29], [-0.76, 6.52, 10.37], [0.09, 3.4, 10.69], [1.58, 1.47, 10.92], [4.52, 1.61, 11.01], [2.97, 8.54, 11.28], [2.23, 5.52, 11.49], [3.7, 4.49, 12.6], [2.96, 1.43, 12.84], [-1.51, 8.43, 13.15], [1.45, 8.43, 13.15], [-0.0, 6.57, 13.47], [0.74, 3.5, 13.71], [-0.74, 2.51, 14.81], [2.96, 8.31, 15.04], [-1.45, 6.45, 15.36], [1.51, 6.45, 15.36], [2.96, 4.59, 15.67], [2.22, 1.52, 15.91], [3.7, 0.53, 17.01], [-0.0, 6.34, 17.24], [4.41, 4.47, 17.56], [1.45, 4.47, 17.56], [-0.0, 2.61, 17.88], [-2.22, 8.41, 18.11], [2.22, 7.42, 19.21], [2.96, 4.36, 19.45], [4.48, 2.49, 19.76], [1.51, 2.49, 19.76], [2.96, 0.63, 20.08], [-0.74, 6.43, 20.31], [0.7, 5.43, 21.5], [0.02, 2.39, 21.65], [4.42, 0.48, 21.99], [1.45, 0.49, 21.96], [2.95, 7.48, 22.2], [3.75, 4.46, 22.52], [2.21, 3.5, 23.59], [2.95, 0.47, 23.79], [1.42, 7.32, 24.27], [-1.43, 7.41, 24.11], [-0.12, 5.46, 24.44], [-0.54, 2.13, 24.84], [1.16, 1.63, 25.92], [2.98, 7.73, 25.87], [3.98, 5.29, 26.06], [4.04, 4.99, 38.27], [-0.4, 6.46, 37.63], [-1.88, 6.46, 36.0], [-0.41, 7.94, 35.16], [4.03, 4.98, 33.56], [-0.42, 6.46, 32.77], [-1.91, 6.48, 31.17], [-0.43, 7.93, 30.43], [4.03, 4.85, 27.83], [-0.37, 6.52, 28.02], [1.07, 4.99, 38.27], [2.56, 6.46, 37.63], [1.08, 6.46, 36.0], [2.55, 7.94, 35.16], [1.07, 4.98, 33.56], [2.55, 6.46, 32.77], [1.06, 6.43, 31.16], [2.58, 7.94, 30.42], [1.05, 4.99, 28.78], [2.43, 6.53, 28.02], [-1.89, 7.94, 38.27], [2.56, 0.56, 37.63], [1.08, 0.55, 36.0], [2.55, 2.03, 35.16], [-1.9, 7.94, 33.56], [2.55, 0.55, 32.77], [1.08, 0.57, 31.14], [2.67, 2.03, 30.43], [-1.91, 7.93, 28.83], [2.55, 0.51, 28.06], [1.07, 7.94, 38.27], [5.53, 0.56, 37.63], [4.05, 0.55, 36.0], [-0.41, 2.03, 35.16], [1.07, 7.94, 33.56], [5.51, 0.55, 32.77], [4.05, 0.56, 31.16], [-0.45, 2.04, 30.36], [1.01, 7.92, 28.73], [5.42, 0.43, 28.03], [1.07, 2.03, 38.27], [2.56, 3.51, 37.63], [1.08, 3.51, 36.0], [2.55, 4.99, 35.16], [1.07, 2.03, 33.56], [2.55, 3.51, 32.77], [1.07, 3.54, 31.14], [2.44, 4.98, 30.42], [0.98, 2.03, 28.31], [2.55, 3.52, 27.98], [4.04, 2.03, 38.27], [-0.4, 3.51, 37.63], [4.05, 3.51, 36.0], [-0.41, 4.99, 35.16], [4.03, 2.03, 33.56], [-0.42, 3.51, 32.77], [4.05, 3.45, 31.16], [-0.33, 4.97, 30.42], [3.99, 1.98, 28.76], [-0.46, 3.52, 27.92]], "relaxed_positions_A": [[1.78, 4.88, 6.63], [0.29, 3.35, 7.03], [4.67, 0.84, 6.53], [0.14, 0.54, 8.06], [2.88, 5.38, 8.41], [1.63, 3.46, 8.91], [4.57, 3.62, 8.65], [3.19, 1.59, 9.08], [0.79, 7.49, 9.29], [-0.76, 6.52, 10.37], [0.09, 3.4, 10.69], [1.58, 1.47, 10.92], [4.52, 1.61, 11.01], [2.97, 8.54, 11.28], [2.23, 5.52, 11.49], [3.7, 4.49, 12.6], [2.96, 1.43, 12.84], [-1.51, 8.43, 13.15], [1.45, 8.43, 13.15], [0.0, 6.57, 13.47], [0.74, 3.5, 13.71], [-0.74, 2.51, 14.81], [2.96, 8.31, 15.04], [-1.45, 6.45, 15.36], [1.51, 6.45, 15.36], [2.96, 4.59, 15.67], [2.22, 1.52, 15.91], [3.7, 0.53, 17.01], [0.0, 6.34, 17.24], [4.41, 4.47, 17.56], [1.45, 4.47, 17.56], [0.0, 2.61, 17.88], [-2.22, 8.41, 18.11], [2.22, 7.42, 19.21], [2.96, 4.36, 19.45], [4.48, 2.49, 19.76], [1.51, 2.49, 19.76], [2.96, 0.63, 20.08], [-0.74, 6.43, 20.31], [0.7, 5.46, 21.5], [-0.01, 2.36, 21.68], [4.38, 0.42, 21.93], [1.44, 0.47, 21.93], [2.95, 7.52, 22.35], [3.75, 4.5, 22.54], [2.17, 3.57, 23.56], [2.95, 0.52, 23.79], [1.46, 7.36, 24.43], [-1.43, 7.46, 24.29], [-0.04, 5.56, 24.48], [-0.51, 1.76, 24.6], [1.75, 1.91, 26.17], [3.03, 8.15, 26.06], [4.49, 5.07, 26.37], [4.45, 4.98, 38.64], [0.01, 6.46, 38.0], [-1.47, 6.46, 36.38], [0.0, 7.93, 35.54], [4.44, 4.98, 33.93], [-0.0, 6.45, 33.14], [-1.49, 6.51, 31.53], [0.04, 7.93, 30.79], [4.65, 4.88, 28.13], [0.03, 6.47, 28.38], [1.49, 4.98, 38.64], [2.98, 6.46, 38.0], [1.5, 6.46, 36.38], [2.96, 7.93, 35.54], [1.48, 4.98, 33.93], [2.96, 6.45, 33.14], [1.48, 6.44, 31.57], [2.91, 7.93, 30.78], [1.52, 5.02, 29.19], [2.9, 6.57, 28.35], [-1.48, 7.93, 38.64], [2.98, 0.55, 38.0], [1.5, 0.55, 36.38], [2.96, 2.02, 35.54], [-1.48, 7.93, 33.93], [2.96, 0.54, 33.14], [1.47, 0.49, 31.54], [3.07, 2.03, 30.8], [-1.5, 7.94, 29.21], [3.08, 0.49, 28.43], [1.49, 7.93, 38.64], [5.94, 0.55, 38.0], [4.46, 0.55, 36.38], [0.0, 2.02, 35.54], [1.48, 7.93, 33.93], [5.92, 0.54, 33.14], [4.44, 0.56, 31.57], [-0.1, 2.01, 30.82], [1.46, 7.93, 29.04], [5.87, 0.47, 28.4], [1.49, 2.02, 38.64], [2.98, 3.5, 38.0], [1.5, 3.5, 36.38], [2.96, 4.98, 35.54], [1.48, 2.02, 33.93], [2.96, 3.5, 33.14], [1.5, 3.54, 31.55], [2.86, 5.0, 30.8], [1.71, 2.02, 28.33], [3.09, 3.54, 28.42], [4.45, 2.02, 38.64], [0.01, 3.5, 38.0], [4.46, 3.5, 36.38], [0.0, 4.98, 35.54], [4.44, 2.02, 33.93], [-0.0, 3.5, 33.14], [4.46, 3.46, 31.56], [0.12, 4.97, 30.79], [4.49, 1.99, 29.19], [0.06, 3.5, 28.37]], "largest_force_eV_per_A": 0.062}, "notes_on_the_results": {"warnings": ["LaOS's bare levels, and so the dipole, are those of its partly filled plane, and may be far from a real surface's. So may the line-up, where the crystals hardly bond.", "The crystals have begun to react or mix, and the values include that. These atoms have lost at least half of their shortest bonds to their own crystal, and are bonded to the other: 1 S of LaOS (from S to W) and 1 O of LaOS (from La to W).", "Alone, the slab of LaOS has rearranged, moving an atom of S by 1.2 Å, much as in the joined cell. Its bare levels are that slab's, and the work is measured against it."]}, "run_times": ["structure search with the learned potential PET-MAD and D3 (114 atoms): 276 s on 16 vCPUs (AMD EPYC).", "r²SCAN+rVV10 potentials and edges of a bulk crystal in our DFT code (12 atoms): 8 s on 16 vCPUs (AMD EPYC).", "HSE06 band edges of a bulk crystal in our DFT code (12 atoms): 12 s on 16 vCPUs (AMD EPYC).", "r²SCAN+rVV10 relaxation of a slab in our DFT code, 4 runs (54 to 114 atoms): 130 to 1,214 s each on 16 vCPUs (Intel Xeon).", "r²SCAN+rVV10 single point of a slab in our DFT code, 3 runs (54 to 114 atoms): 85 to 233 s each on 16 vCPUs (Intel Xeon)."]}